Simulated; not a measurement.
{"formula": "Ba4HfRu3O12", "space_group": "R-3m", "property": "altermagnetism and spin splitting", "method": {"name": "r²SCAN", "program": "dft", "known_error": "Its classing of a given order agreed with a second analysis for all 137 antiferromagnets in our tests, so it is as sure as the calculated order and structure."}, "notes": ["These values belong to the calculated collinear order, which may well not be the real one, and another order would have others.", "The values leave out spin–orbit coupling.", "The remaining notes are on the crystal's structure and ground state.", "The magnetic orders were compared without spin–orbit coupling, which is strong on Ru, and can change which is lowest.", "r²SCAN can choose the wrong magnetic order, or give one to a crystal that really has none."], "caution": "The crystal's structure or ground state is in some doubt; see the notes after the results.", "structure": {"cell": {"a": 5.8, "c": 28.844}, "sites": [["Ba", "6c", 0, 0, 0.1288], ["Ba", "6c", 0, 0, 0.2867], ["Hf", "3a", 0, 0, 0], ["Ru", "3b", 0, 0, 0.5], ["Ru", "6c", 0, 0, 0.4125], ["O", "18h", 0.1553, 0.8447, 0.4555], ["O", "18h", 0.1641, 0.8359, 0.6259]], "relaxed_in": "r²SCAN", "starting_structure": "a guess, made by putting other elements into another crystal's structure, and relaxing or resizing it with learned potentials"}, "values": {"is_altermagnet": false, "largest_spin_moment_within_a_sphere_μB": 1.12}, "ground_state": {"method": "r²SCAN", "program": "dft", "energy_above_hull_meV_per_atom": 0, "magnetic_order": "antiferromagnetic", "kind_of_order_is_decided_in_this_method": false}, "notes_on_the_results": {"notes": ["In the calculated order, spins are opposed in all of the Ru2–Ru2 pairs at 5.05 Å and in 1/3 at 5.66 Å. An element's sites are numbered as they come in the structure. The real crystal's pattern can be another.", "It isn't an altermagnet, since a translation takes one spin's atoms to the other's, which makes the two spins' bands the same at every k-point. None of the orders that were searched is one.", "The remaining notes are on the crystal's structure and ground state.", "The magnetic order is undecided, since the states that were compared may fill their orbitals differently.", "Without a U, the gap in r²SCAN of a compound with moments on an open d shell can be several times too narrow."]}}